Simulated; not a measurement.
{"series": "Adsorption of MoF6 on hydroxylated crystalline oxides", "what_changes": "the oxide", "about": "These values are gathered from the members' own records, and the series may have further members that aren't given here. A pair of members is compared in the methods that have both. The methods disagree on it if two put it in opposite orders, each by more than any stated margin, and it's otherwise too close to tell if one is within that margin. Signs are counted likewise. A percentage is null where the mean size is within the margin. Agreement between methods doesn't show that they're right.", "quantities": [{"quantity": "adsorption energy, in eV", "methods_and_checks": ["Plane-wave PAW DFT, with one adsorbate in a periodic slab's cell. A learned potential proposed the poses, r²SCAN+rVV10 relaxed the best, and the other functionals took its lowest structure, which they relaxed again on metals and left as it was elsewhere, so another form may be lower in them. Each value is for the lowest structure found in which the adsorbate stays whole, counted from the clean slab and the free adsorbate, and is negative for binding. A member that reacted in every start, or in effect in its lowest structure, is missing. Reactions weren't searched for and no barrier was calculated, so a member with no remark on a lower product may be only metastable too. Members can also differ in their cell, as each one's coverage shows, and unlike surfaces in their slab's thickness and in how fully they're ended."], "members": [{"member": "hydroxylated α-Al₂O₃(0001), with 15.3 bridging OH per nm²", "note": "0.7 per nm²; Mo bonded to the surface's O at 1.81 Å, hydrogen-bonded, with 1 Al–O and 1 O–H bonds of the slab opened; its class is unchecked against measurements", "r²SCAN+rVV10": -1.47, "rev-vdW-DF2": -1.24, "RPBE-D3": -0.94, "HSE06-D3": -1.39, "ωB97M-V": -1.36}, {"member": "hydroxylated anatase TiO₂(001), with 4.7 terminal OH per nm²", "note": "0.8 per nm²; Mo bonded to the surface's O at 1.87 Å, hydrogen-bonded; the search also met a lower product of a reaction, at -2.22 eV in r²SCAN+rVV10; its class is unchecked against measurements", "r²SCAN+rVV10": -1.32, "rev-vdW-DF2": -0.78, "RPBE-D3": -0.44, "HSE06-D3": -1.12, "ωB97M-V": -1.29}, {"member": "hydroxylated wurtzite ZnO(0001), with 5.6 bridging OH per nm²", "note": "0.9 per nm²; Mo bonded to the surface's O at 1.71 Å, hydrogen-bonded, with 1 Mo–F bond much stretched, with 5 Zn–O and 1 O–H bonds of the slab opened; its class is unchecked against measurements; its own record has a doubt", "r²SCAN+rVV10": -3.2, "rev-vdW-DF2": -2.65, "RPBE-D3": -2.69, "HSE06-D3": -3.25, "ωB97M-V": -3.33}, {"member": "hydroxylated β-Ga₂O₃(010), with 5.8 terminal OH and 5.8 bridging OH per nm²", "note": "0.7 per nm²; Mo bonded to the surface's O at 1.81 Å, with 1 O–H bond of the slab opened, reaching below the outermost atoms; counted from a metastable form of the clean slab; the search also met a lower product of a reaction, at -1.61 eV in r²SCAN+rVV10; its class is unchecked against measurements", "r²SCAN+rVV10": -1.54, "rev-vdW-DF2": -0.83, "RPBE-D3": -0.53, "HSE06-D3": -1.18, "ωB97M-V": -1.48}, {"member": "hydroxylated bixbyite Y₂O₃(111), with 3.1 bridging OH per nm²", "note": "0.5 per nm²; Mo bonded to the surface's O at 1.71 Å, with 2 Y–O and 1 O–H bonds of the slab opened, reaching below the outermost atoms; its class is unchecked against measurements", "r²SCAN+rVV10": -3.99, "rev-vdW-DF2": -3.4, "RPBE-D3": -3.16, "HSE06-D3": -4.03, "ωB97M-V": -4.12}, {"member": "hydroxylated bixbyite In₂O₃(111), with 3.4 bridging OH per nm²", "note": "0.6 per nm²; Mo bonded to the surface's O at 1.80 Å, hydrogen-bonded, with 1 In–O bond of the slab opened; the search also met a lower product of a reaction, at -3.15 eV in r²SCAN+rVV10; its class is unchecked against measurements", "r²SCAN+rVV10": -2.2, "rev-vdW-DF2": -1.53, "RPBE-D3": -1.21, "HSE06-D3": -2.05, "ωB97M-V": -2.18}, {"member": "hydroxylated rutile SnO₂(110), with 4.7 terminal OH and 4.7 bridging OH per nm²", "note": "0.8 per nm²; Mo bonded to the surface's O at 1.78 Å, hydrogen-bonded, with 1 O–H bond of the slab opened; its class is unchecked against measurements", "r²SCAN+rVV10": -1.28, "rev-vdW-DF2": -0.85, "RPBE-D3": -0.49, "HSE06-D3": -1.28, "ωB97M-V": -1.29}, {"member": "hydroxylated hexagonal La₂O₃(0001), with 10.0 OH per nm²", "note": "0.8 per nm²; Mo bonded to the surface's O at 1.75 Å, hydrogen-bonded, with 1 O–H bond of the slab opened; counted from a metastable form of the clean slab; its class is unchecked against measurements", "r²SCAN+rVV10": -3.59, "rev-vdW-DF2": -3.1, "RPBE-D3": -2.85, "HSE06-D3": -3.62, "ωB97M-V": -3.54}, {"member": "hydroxylated monoclinic HfO₂(-111), with 2.3 terminal OH and 2.3 bridging OH per nm²", "note": "0.8 per nm²; Mo bonded to the surface's O at 1.95 Å, hydrogen-bonded, with 1 Mo–F bond much stretched; its class is unchecked against measurements; its own record has a doubt", "r²SCAN+rVV10": -2.8, "rev-vdW-DF2": -2.04, "RPBE-D3": -1.39, "HSE06-D3": -2.52, "ωB97M-V": -2.71}], "agreement": {"margin": 0.05, "all methods": {"on_each_member's_sign": {"agree": 9, "disagree": 0}, "on_each_pair's_order": {"agree": 32, "disagree": 2, "too_close_to_tell": 2}}, "rev-vdW-DF2 against r²SCAN+rVV10": {"on_each_member's_sign": {"agree": 9, "disagree": 0}, "on_each_pair's_order": {"agree": 32, "disagree": 1, "too_close_to_tell": 3}, "mean_difference": 0.552, "mean_absolute_difference_as_percent_of_the_mean_size": 23.2, "mean_absolute_difference_in_changes_between_members_as_percent_of_their_mean_size": 15.1}, "RPBE-D3 against r²SCAN+rVV10": {"on_each_member's_sign": {"agree": 9, "disagree": 0}, "on_each_pair's_order": {"agree": 33, "disagree": 1, "too_close_to_tell": 2}, "mean_difference": 0.854, "mean_absolute_difference_as_percent_of_the_mean_size": 36.0, "mean_absolute_difference_in_changes_between_members_as_percent_of_their_mean_size": 25.2}, "HSE06-D3 against r²SCAN+rVV10": {"on_each_member's_sign": {"agree": 9, "disagree": 0}, "on_each_pair's_order": {"agree": 33, "disagree": 2, "too_close_to_tell": 1}, "mean_difference": 0.106, "mean_absolute_difference_as_percent_of_the_mean_size": 5.6, "mean_absolute_difference_in_changes_between_members_as_percent_of_their_mean_size": 14.3}, "ωB97M-V against r²SCAN+rVV10": {"on_each_member's_sign": {"agree": 9, "disagree": 0}, "on_each_pair's_order": {"agree": 35, "disagree": 0, "too_close_to_tell": 1}, "mean_difference": 0.01, "mean_absolute_difference_as_percent_of_the_mean_size": 2.9, "mean_absolute_difference_in_changes_between_members_as_percent_of_their_mean_size": 8.0}}}]}